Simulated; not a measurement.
{"formula": "SrAl2Sn2", "space_group": "I4/mmm", "property": "Bader charges", "method": {"name": "r²SCAN, with Bader's analysis of the density", "program": "our DFT code", "known_error": "In our tests on over 100 crystals, our DFT code's and VASP's mean charges of an element differed by 0.01 e in the median, and by about 0.3 e at most, in perchlorates, where our DFT code's match a calculation with all the electrons."}, "notes": ["A Bader charge is not an oxidation state: in a salt it's usually smaller, and in an alloy it also counts how the atoms share the space.", "Our own script averages the atoms' charges, and gives any maximum of the density on a bond between two like atoms of a non-metal or metalloid to those atoms.", "Electrons between the atoms, as in an electride, count as an atom's unless the density has a maximum there.", "The values leave out spin–orbit coupling."], "caution": "The crystal's structure or ground state is in some doubt; see the notes after the results.", "values": {"mean_charges_e": {"Sr": 1.43, "Al": 0.99, "Sn": -1.7}, "mean_basin_volumes_Å3": {"Sr": 22.0, "Al": 15.1, "Sn": 41.2}}, "structure": {"cell": {"a": 4.385, "c": 13.998}, "sites": [["Sr", "2a", 0, 0, 0], ["Al", "4d", 0, 0.5, 0.25], ["Sn", "4e", 0, 0, 0.3731]], "relaxed_in": "r²SCAN", "starting_structure": "a guess, made by putting other elements into a known structure and scaling its cell"}, "ground_state": {"method": "r²SCAN", "program": "our DFT code", "energy_above_hull_meV_per_atom": 119, "magnetic_order": "none"}, "notes_on_the_results": {"notes": ["The remaining notes are on the crystal's structure and ground state.", "Another structure of this formula, one built by analogy with a form of SrAl₂Ge₂, in space group P-3m1, lies 73 meV per atom below the crystal."]}, "run_times": {"this_property": ["Our DFT code, r²SCAN single point with Bader charges (5 atoms, 800 k-points): 12 s on 4 vCPUs (AMD EPYC)."]}}